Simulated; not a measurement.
{"material": "P6₃/mmc Os(0001) on P4₂/nmc HfO₂(101)", "family": "metals on semiconductors and insulators", "design": {"substrate": "HfO2 P4_2/nmc", "film": "Os", "fit": 1}, "method": "One abrupt interface between two stoichiometric slabs in vacuum, at 0 K, with the film strained to the substrate. Indices are on the axes of each space group's standard setting. Each crystal was relaxed beforehand in r²SCAN+rVV10 in VASP. The learned potential PET-MAD ranked its faces and endings, and with D3 chose the arrangement, and but for magnetic metals and some other magnets set the film's thinning and inner displacements and each slab's far face, which DFT holds as they are. r²SCAN+rVV10 in our DFT code (PAW, 480 eV, dipole correction) relaxed up to 6 Å on each side of the interface, and the same atoms of each slab alone, for up to three pairs of endings. The values are those of the pair with the highest work of separation less the cost of its two cuts, which is the potential's less what the bare slabs gain in DFT. Band edges are those of the unstrained bulk crystals in HSE06, plus any spin–orbit shift from r²SCAN in VASP, lined up by the atoms' potentials in each slab's middle, and followed to the interface along any field there.", "check_against_measurements": {"summary": "The barriers were compared with published measurements on 249 pairs, whatever face was measured and with a pair's two barriers related by its measured gap, and were 0.45 eV off for electrons and 0.53 for holes (root mean square), with the largest misses on wide gaps. Their differences between two substrates under one metal beat predicting none, though for electrons only narrowly without the gaps of over 5 eV, but those between two metals on one substrate didn't: they were 0.44 eV off against 0.38, though 70% of those measured at 0.2 eV or more had the right sign. The works were compared with those of 62 pairs, mostly from liquid drops on ceramics or glass and then raised by 28% (the median by which the solid metals' calculated surface energies exceed their liquids' measured surface tensions), and were 0.76 J/m² too high on average, most of all on nitrides, SiC and diamond, and their differences were worse than predicting none (1.04 against 0.54 J/m²). The dipole is unchecked. Where two metals' barriers were calculated to differ by 0.65 eV or more, the measured difference was typically a third of that, so a ranking of metals is the calculation's, and may not hold in real contacts. The 25 electron barriers that were calculated at 0.6 eV or less, with 1.5 eV or more for holes, were 0.5 eV too low on average. About a fifth of the library was added after this comparison: most of its magnets, ordered alloys and semimetals, every crystal of over 24 atoms, and those with Pr, Nd or a noble gas. Eleven electron barriers with those metals, seven of them Cr's, were then 0.77 eV off, or 0.43 without Cr on BN, which was 2.2 eV too low. Three more were stopped unfinished.", "properties": {"electron barrier": {"bar": "missed, with an error in a change of substrate of 0.63 eV, against a bar of 0.40 and 1.31 for predicting no change", "least_change_taken_as_resolved": "0.65 eV"}, "hole barrier": {"bar": "missed, with an error in a change of substrate of 0.80 eV, against a bar of 0.40 and 1.71 for predicting no change", "least_change_taken_as_resolved": "0.8 eV"}}, "failed": {"a barrier's change between two metals on one substrate": "an error of 0.44 eV, against a bar of 0.40 and 0.38 for predicting no change", "work of separation": "an error in a change of 1.04 J/m², against a bar of 0.45 and 0.54 for predicting no change"}}, "known_limit": "Against measurements of liquid metals on crystals with a gap, this method's works of separation did worse than predicting no change. They are those of ideal, clean faces, and can be many times the measured ones, above all on diamond, SiC and nitrides.", "warnings": ["Nothing tests how far the two crystals would react in time, or whether this interface could be grown. Other faces, endings or oxygen contents can give very different values."], "substrate": {"formula": "HfO2", "space_group": "P4_2/nmc", "lattice_lengths_A": [3.564, 3.564, 5.152], "face": "(101)", "cells_in_the_ending": 1, "outer_planes_before_relaxing": "O₂, Hf₂ at 0.9 Å, O₂ at 1.6 Å, O₂ at 3.1 Å", "on_the_relaxed_bare_face": "each element's outermost atom lies at a depth of 0.0 Å for O and 0.8 Å for Hf", "hse06_gap_eV": 6.3, "r2scan_rvv10_gap_without_spin_orbit_coupling_eV": 5.16, "spin_orbit_coupling_included": true, "bare_ionisation_energy_eV": 8.32, "bare_electron_affinity_eV": 2.02}, "film": {"formula": "Os", "space_group": "P6_3/mmc", "lattice_lengths_A": [2.728, 2.728, 4.315], "face": "(0001)", "cells_in_the_ending": 1, "outer_planes_before_relaxing": "Os, Os at 2.2 Å", "note": "The lattice lengths are the unstrained crystal's, and the bare levels the strained film's.", "bare_work_function_eV": 5.48}, "fit": "7 cells of Os(0001) on 2 of HfO₂(101), with [1-540] along [010], in 44.7 Å² and 126 atoms; the film is strained by +0.2% and −1.2% in the plane and +0.4% along its normal", "values": {"electron_barrier_eV": 2.73, "hole_barrier_eV": 3.58, "work_of_separation_J_per_m2": 1.53, "shortest_distance_across_A": 2.1, "interface_dipole_eV": 0.73}, "standard_errors": {}, "definitions": {"electron_barrier_eV": "The substrate's conduction edge less the Fermi level.", "hole_barrier_eV": "The Fermi level less the substrate's valence edge.", "work_of_separation_J_per_m2": "The energy to part the interface into two relaxed slabs, with the film still strained.", "shortest_distance_across_A": "The shortest distance between an atom of the substrate and one of the film.", "interface_dipole_eV": "How far joining raises the film's levels against the substrate's, from where a common vacuum level puts them."}, "search": ["the learned potential PET-MAD, with D3's dispersion, relaxed 32 placings, and has a work of separation of 1.66 J/m² for this one", "HfO₂ ends, before relaxing and in one cell of its face, in O₂, Hf₂ at 0.9 Å, O₂ at 1.6 Å, O₂ at 3.1 Å", "Os ends, before relaxing and in one cell of its face, in Os, Os at 2.2 Å"], "other_endings": [], "bonding": "shortest distance across 2.10 Å (Os–O, the film's atom first); contacts within 1.17 times their covalent radii and 0.7 Å of both atoms' shortest: Os–O 6.7 per nm² at 2.10–2.23 Å, Os–Hf 9.0 per nm² at 2.77–3.42 Å", "structure": {"cell_A": [[-7.128, 0.0, 0.0], [-3.564, -6.265, 0.0], [0.0, 0.0, 46.08]], "symbols": "O O Hf Hf O O O O Hf Hf O O O O Hf Hf O O O O Hf Hf O O O O Hf Hf O O O O Hf Hf O O O O Hf Hf O O O O Hf Hf O O O O Hf Hf O O O O Hf Hf O O O O Hf Hf O O O O Hf Hf O O O O Hf Hf O O O O Hf Hf O O Os Os Os Os Os Os Os Os Os Os Os Os Os Os Os Os Os Os Os Os Os Os Os Os Os Os Os Os Os Os Os Os Os Os Os Os Os Os Os Os Os Os", "substrate_atoms": 84, "positions_from_the_learned_potential_A": [[-5.36, -0.58, 6.94], [-7.13, -4.03, 7.14], [-7.12, -1.74, 7.87], [-5.35, -4.96, 7.77], [-5.34, -2.62, 8.45], [-7.13, -6.15, 8.7], [-5.35, -4.76, 9.84], [-7.13, -2.0, 10.1], [-7.13, -5.99, 10.74], [-5.35, -2.88, 10.7], [-5.35, -0.59, 11.32], [-7.13, -4.12, 11.59], [-5.35, -2.7, 12.78], [-7.13, -6.24, 13.07], [-7.13, -3.96, 13.66], [-5.35, -0.83, 13.66], [-5.35, -4.82, 14.25], [-7.13, -2.1, 14.53], [-5.35, -0.67, 15.71], [-7.13, -4.22, 16.0], [-7.13, -1.94, 16.59], [-5.35, -5.07, 16.59], [-5.35, -2.79, 17.18], [-7.13, -0.07, 17.46], [-5.35, -4.91, 18.64], [-7.13, -2.19, 18.93], [-7.13, -6.17, 19.52], [-5.35, -3.04, 19.52], [-5.35, -0.76, 20.11], [-7.13, -4.31, 20.39], [-5.35, -2.88, 21.62], [-7.08, -0.15, 21.9], [-7.12, -4.16, 22.43], [-5.35, -1.04, 22.41], [-5.35, -5.07, 22.85], [-7.24, -2.28, 23.36], [-5.35, -0.93, 24.44], [-6.96, -4.38, 24.89], [-7.09, -2.16, 25.37], [-5.32, -5.26, 25.73], [-5.28, -2.85, 26.22], [-6.92, -0.34, 26.33], [-1.8, -0.58, 6.94], [-3.56, -4.03, 7.14], [-3.55, -1.74, 7.87], [-8.92, -4.96, 7.77], [-1.78, -2.62, 8.45], [-3.57, -6.15, 8.7], [-8.91, -4.76, 9.84], [-3.56, -2.0, 10.1], [-3.56, -5.99, 10.74], [-1.78, -2.88, 10.7], [-1.78, -0.59, 11.32], [-3.56, -4.12, 11.59], [-1.78, -2.7, 12.78], [-3.56, -6.24, 13.07], [-3.56, -3.96, 13.66], [-1.78, -0.83, 13.66], [-8.91, -4.82, 14.25], [-3.56, -2.1, 14.53], [-1.78, -0.67, 15.71], [-3.56, -4.22, 16.0], [-3.56, -1.94, 16.59], [-8.91, -5.07, 16.59], [-1.78, -2.79, 17.18], [-3.56, -0.07, 17.46], [-8.91, -4.91, 18.64], [-3.56, -2.19, 18.93], [-3.56, -6.17, 19.52], [-1.78, -3.04, 19.52], [-1.78, -0.76, 20.11], [-3.56, -4.31, 20.39], [-1.78, -2.88, 21.57], [-3.61, -0.15, 21.89], [-3.57, -4.17, 22.44], [-1.79, -0.98, 22.5], [-8.9, -4.91, 23.23], [-3.46, -2.3, 23.35], [-1.84, -0.76, 24.67], [-3.7, -4.43, 24.88], [-3.55, -2.09, 25.36], [-8.9, -5.24, 25.34], [-1.78, -3.07, 25.84], [-3.9, -0.22, 26.32], [-5.88, -3.87, 39.14], [-5.37, -5.36, 37.05], [-5.88, -3.87, 34.86], [-5.38, -5.36, 32.7], [-5.88, -3.84, 30.53], [-5.37, -5.34, 28.47], [-5.37, -1.19, 39.14], [-4.87, -2.68, 37.05], [-5.37, -1.18, 34.86], [-4.87, -2.66, 32.7], [-5.37, -1.18, 30.45], [-4.89, -2.71, 28.35], [-3.33, -2.98, 39.14], [-2.83, -4.47, 37.05], [-3.34, -2.97, 34.86], [-2.83, -4.46, 32.71], [-3.35, -2.97, 30.52], [-2.84, -4.45, 28.45], [-2.82, -0.29, 39.14], [-2.32, -1.78, 37.05], [-2.83, -0.29, 34.86], [-2.32, -1.78, 32.71], [-2.84, -0.3, 30.53], [-2.3, -1.77, 28.45], [-7.91, -2.08, 39.14], [-7.41, -3.57, 37.05], [-7.92, -2.08, 34.86], [-7.41, -3.57, 32.71], [-7.91, -2.07, 30.53], [-7.42, -3.58, 28.45], [-3.84, -5.66, 39.14], [-6.9, -0.89, 37.05], [-3.85, -5.66, 34.86], [-6.9, -0.89, 32.7], [-3.83, -5.66, 30.54], [-6.93, -0.82, 28.37], [-8.42, -4.77, 39.14], [-7.92, -6.26, 37.05], [-8.43, -4.76, 34.86], [-7.93, -6.26, 32.7], [-8.42, -4.77, 30.53], [-7.87, -6.25, 28.36]], "relaxed_positions_A": [[-5.36, -0.58, 6.94], [-7.13, -4.03, 7.14], [-7.12, -1.74, 7.87], [-5.35, -4.96, 7.77], [-5.34, -2.62, 8.45], [-7.13, -6.15, 8.7], [-5.35, -4.76, 9.84], [-7.13, -2.0, 10.1], [-7.13, -5.99, 10.74], [-5.35, -2.88, 10.7], [-5.35, -0.59, 11.32], [-7.13, -4.12, 11.59], [-5.35, -2.7, 12.78], [-7.13, -6.24, 13.07], [-7.13, -3.96, 13.66], [-5.35, -0.83, 13.66], [-5.35, -4.82, 14.25], [-7.13, -2.1, 14.53], [-5.35, -0.67, 15.71], [-7.13, -4.22, 16.0], [-7.13, -1.94, 16.59], [-5.35, -5.07, 16.59], [-5.35, -2.79, 17.18], [-7.13, -0.07, 17.46], [-5.35, -4.91, 18.64], [-7.13, -2.19, 18.93], [-7.13, -6.17, 19.52], [-5.35, -3.04, 19.52], [-5.35, -0.76, 20.11], [-7.13, -4.31, 20.39], [-5.36, -2.88, 21.6], [-7.08, -0.17, 21.88], [-7.11, -4.16, 22.45], [-5.34, -1.03, 22.42], [-5.34, -5.07, 22.83], [-7.23, -2.28, 23.35], [-5.35, -0.92, 24.44], [-6.96, -4.42, 24.86], [-7.08, -2.17, 25.37], [-5.31, -5.25, 25.73], [-5.26, -2.89, 26.2], [-6.92, -0.37, 26.33], [-1.8, -0.58, 6.94], [-3.56, -4.03, 7.14], [-3.55, -1.74, 7.87], [-8.92, -4.96, 7.77], [-1.78, -2.62, 8.45], [-3.57, -6.15, 8.7], [-8.91, -4.76, 9.84], [-3.56, -2.0, 10.1], [-3.56, -5.99, 10.74], [-1.78, -2.88, 10.7], [-1.78, -0.59, 11.32], [-3.56, -4.12, 11.59], [-1.78, -2.7, 12.78], [-3.56, -6.24, 13.07], [-3.56, -3.96, 13.66], [-1.78, -0.83, 13.66], [-8.91, -4.82, 14.25], [-3.56, -2.1, 14.53], [-1.78, -0.67, 15.71], [-3.56, -4.22, 16.0], [-3.56, -1.94, 16.59], [-8.91, -5.07, 16.59], [-1.78, -2.79, 17.18], [-3.56, -0.07, 17.46], [-8.91, -4.91, 18.64], [-3.56, -2.19, 18.93], [-3.56, -6.17, 19.52], [-1.78, -3.04, 19.52], [-1.78, -0.76, 20.11], [-3.56, -4.31, 20.39], [-1.79, -2.88, 21.56], [-3.6, -0.17, 21.87], [-3.56, -4.17, 22.46], [-1.78, -0.98, 22.51], [-8.89, -4.94, 23.19], [-3.49, -2.3, 23.34], [-1.85, -0.74, 24.64], [-3.69, -4.47, 24.83], [-3.55, -2.08, 25.36], [-8.89, -5.25, 25.36], [-1.78, -3.05, 25.77], [-3.92, -0.24, 26.34], [-5.87, -3.88, 39.15], [-5.37, -5.37, 37.06], [-5.88, -3.88, 34.87], [-5.37, -5.37, 32.68], [-5.88, -3.87, 30.54], [-5.37, -5.35, 28.49], [-5.36, -1.2, 39.15], [-4.86, -2.69, 37.06], [-5.37, -1.19, 34.87], [-4.86, -2.67, 32.67], [-5.37, -1.19, 30.48], [-4.88, -2.73, 28.38], [-3.33, -2.99, 39.15], [-2.82, -4.48, 37.06], [-3.33, -2.98, 34.87], [-2.82, -4.47, 32.68], [-3.33, -2.99, 30.52], [-2.84, -4.47, 28.46], [-2.82, -0.3, 39.15], [-2.32, -1.79, 37.06], [-2.82, -0.3, 34.87], [-2.31, -1.79, 32.68], [-2.82, -0.31, 30.54], [-2.29, -1.78, 28.47], [-7.91, -2.09, 39.15], [-7.41, -3.58, 37.06], [-7.92, -2.09, 34.87], [-7.41, -3.58, 32.68], [-7.91, -2.09, 30.52], [-7.41, -3.61, 28.46], [-3.84, -5.67, 39.15], [-6.9, -0.9, 37.06], [-3.84, -5.67, 34.87], [-6.89, -0.9, 32.67], [-3.83, -5.67, 30.55], [-6.92, -0.84, 28.4], [-8.42, -4.78, 39.15], [-7.92, -6.27, 37.06], [-8.42, -4.77, 34.87], [-7.92, -6.27, 32.67], [-8.42, -4.77, 30.53], [-7.86, -6.26, 28.39]], "largest_force_eV_per_A": 0.018}, "run_times": ["structure search with the learned potential PET-MAD and D3 (126 atoms): 275 s on 16 vCPUs (AMD EPYC).", "r²SCAN+rVV10 potentials and edges of a bulk crystal in our DFT code (6 atoms): 4 s on 16 vCPUs (AMD EPYC).", "HSE06 band edges of a bulk crystal in our DFT code (6 atoms): 7 s on 16 vCPUs (AMD EPYC).", "r²SCAN+rVV10 relaxation of a slab in our DFT code, 3 runs (42 to 126 atoms): 87 to 1,019 s each on 16 vCPUs (AMD EPYC, Intel Xeon).", "r²SCAN+rVV10 single point of a slab in our DFT code (126 atoms): 371 s on 60 vCPUs (AMD EPYC).", "r²SCAN+rVV10 single point of a slab in our DFT code, 2 runs (42 to 84 atoms): 79 to 103 s each on 16 vCPUs (AMD EPYC, Intel Xeon)."]}